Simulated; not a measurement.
{"series": "Hf in place of Al at the dislocations of Al", "what_changes": "the dislocation", "about": "These values are gathered from the members' own records, and the series may have further members that aren't given here. A pair of members is compared in the methods that have both. The methods disagree on it if two put it in opposite orders, each by more than any stated margin, and it's otherwise too close to tell if one is within that margin. Signs are counted likewise. A percentage is null where the mean size is within the margin. Agreement between methods doesn't show that they're right.", "quantities": [{"quantity": "the binding energy at the best place found, in eV (positive for attraction)", "methods_and_checks": ["Plane-wave PAW DFT, on periodic arrays of dislocations 1 to 4 nm apart. PBEsol relaxed the structures, or RPBE those of Fe, Co and Ni, and the other methods are single points. This kind of calculation narrowly missed its check against measurements. r²SCAN gave 9 of 13 bindings within a factor of 1.5 (median error 18%), while H in Al, N in Fe, O in Ta and Ag in Al were 36 to 70% too weak. Differences between like cases had 13 of 16 signs right, but a median error of 53%, where 50% was allowed. That covers only the hosts Al, Fe, Ni, Cu, Ag, Ta and W."], "members": [{"member": "1/2⟨110⟩ 60° dislocation", "PBEsol": 0.14, "r²SCAN": 0.27, "RPBE": 0.15}, {"member": "1/2⟨110⟩ edge dislocation", "PBEsol": 0.15, "r²SCAN": 0.3, "RPBE": 0.15}], "agreement": {"margin": 0.03, "all methods": {"on_each_member's_sign": {"agree": 2, "disagree": 0}, "on_each_pair's_order": {"agree": 0, "disagree": 0, "too_close_to_tell": 1}}, "r²SCAN against PBEsol": {"on_each_member's_sign": {"agree": 2, "disagree": 0}, "on_each_pair's_order": {"agree": 0, "disagree": 0, "too_close_to_tell": 1}, "mean_difference": 0.14, "mean_absolute_difference_as_percent_of_the_mean_size": 96.6, "mean_absolute_difference_in_changes_between_members_as_percent_of_their_mean_size": null}, "RPBE against PBEsol": {"on_each_member's_sign": {"agree": 2, "disagree": 0}, "on_each_pair's_order": {"agree": 0, "disagree": 0, "too_close_to_tell": 1}, "mean_difference": 0.005, "mean_absolute_difference_as_percent_of_the_mean_size": 3.4, "mean_absolute_difference_in_changes_between_members_as_percent_of_their_mean_size": null}}}]}